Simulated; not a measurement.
{"formula": "Mg4Bi3", "space_group": "I-43d", "property": "orbital make-up of the electronic states", "method": {"name": "r²SCAN+rVV10, with Löwdin's projections of the states", "program": "our DFT code", "known_error": "In our tests on 61 crystals, our DFT code and VASP agreed within 0.05 eV on a centre and 1 point on a share nine times in ten, but another choice of orbitals often changes a share by 10 to 60% of itself, and typically moves a centre by 0.1 eV, or by 0.3 for an early metal's d and 0.7 for a metal's p."}, "notes": ["Our DFT code projects the states on free atoms' orbitals, made orthogonal by Löwdin's method, and our own script averages over energy, so counts and shares are approximate.", "A shell's centre is the mean energy of the middle 80% of its filled states, over all its element's atoms, and its marks are the means around their 10% and 90% points. Its count includes its share of the bonds, so a formally empty shell has one too.", "Energies are from the Fermi level, and states are counted down to −17 eV. A shell may have gaps between its marks, so its centre is a mean and needn't be a level. Weight in a distant band can pull a mark far out, and the centre too.", "Densities of states are of both spins, and are converged to about 5%, except beside narrow peaks and in dips. Those at the Fermi level are averaged over about 0.1 eV, so beside a steep edge they take in its tail.", "The rest of the states lies in shells that aren't named, such as most elements' outer s, or in no orbital, as between the atoms. Most metals' empty p shells aren't projected on, so their neighbours' counts and shares take in part of that weight.", "These states are calculated without spin–orbit coupling, which would split Bi 6p."], "caution": "The crystal's structure or ground state is in some doubt; see the notes after the results.", "structure": {"cell": {"a": 8.95}, "sites": [["Mg", "16c", 0.0837, 0.0837, 0.0837], ["Bi", "12a", 0.375, 0, 0.25]], "relaxed_in": "r²SCAN+rVV10", "starting_structure": "a guess, made by putting other elements into another crystal's structure, and relaxing or resizing it with learned potentials"}, "values": {"filled_shells": {"Bi 6s": {"electrons_per_atom": 1.9, "centre_eV": -10.82, "lower_mark_eV": -11.5, "upper_mark_eV": -7.7}, "Bi 6p": {"electrons_per_atom": 4.6, "centre_eV": -2.36, "lower_mark_eV": -4.6, "upper_mark_eV": -0.4}}, "states_at_the_fermi_level_per_eV_per_atom": 0.63, "mean_states_per_eV_per_atom_in_ranges_from_the_fermi_level": {"−1.5 to 0 eV": 0.54, "−0.3 to 0 eV": 0.63, "0 to 0.3 eV": 0.46, "0 to 1.5 eV": 0.2}, "shares_at_the_fermi_level_percent": {"Bi 6p": 87, "the rest": 13}, "states_at_the_fermi_level_per_eV_per_atom_of_its_element": {"Bi 6s": 0.007, "Bi 6p": 1.28}}, "ground_state": {"method": "r²SCAN+rVV10", "program": "our DFT code", "energy_above_hull_meV_per_atom": 79, "magnetic_order": "none"}, "notes_on_the_results": {"notes": ["Within 1.5 eV of the Fermi level the density of states, per eV and atom and averaged over about 0.1 eV, is highest (0.71) at −0.05 eV. It stays above half of that from −1.73 to +0.23 eV, which reaches beyond those 1.5 eV. Within 1.5 eV of the Fermi level it is lowest (0.005) at +0.50 eV.", "The remaining notes are on the crystal's structure and ground state.", "Spin–orbit coupling takes the ground state's density of states at the Fermi level from 0.63 to 0.43 per eV per atom. So large a change may come from a sharp peak, and is then unreliable."]}, "run_times": {"this_property": ["Our DFT code, r²SCAN+rVV10 single point with density of states (14 atoms, 6×6×6 k-mesh, 11×11×11 k-mesh for the density of states): 30 s on 16 vCPUs (AMD EPYC)."]}}